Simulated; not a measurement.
{"formula": "Ba2Ni3Al9", "space_group": "C2/c", "property": "orbital make-up of the electronic states", "method": {"name": "r²SCAN, with Löwdin's projections of the states", "program": "our DFT code", "known_error": "In our tests on 61 crystals, our DFT code and VASP agreed within 0.05 eV on a centre and 1 point on a share nine times in ten, but another choice of orbitals often changes a share by 10 to 60% of itself, and typically moves a centre by 0.1 eV, or by 0.3 for an early metal's d and 0.7 for a metal's p."}, "notes": ["Our DFT code projects the states on free atoms' orbitals, made orthogonal by Löwdin's method, and our own script averages over energy, so counts and shares are approximate.", "A shell's centre is the mean energy of the middle 80% of its filled states, over all its element's atoms, and its marks are the means around their 10% and 90% points. Its count includes its share of the bonds, so a formally empty shell has one too.", "Energies are from the Fermi level, and states are counted down to −12 eV, or −17 for Ba 5p and Al 3p. A shell may have gaps between its marks, so its centre is a mean and needn't be a level. Weight in a distant band can pull a mark far out, and the centre too.", "Densities of states are of both spins, and are converged to about 5%, except beside narrow peaks and in dips. Those at the Fermi level are averaged over about 0.1 eV, so beside a steep edge they take in its tail.", "The rest of the states lies in shells that aren't named, such as most elements' outer s, or in no orbital, as between the atoms. Most metals' empty p shells aren't projected on, so their neighbours' counts and shares take in part of that weight.", "The empty d shell of Ba is projected on for the shares, and not for the counts.", "The d shell of Ba is wide enough to take in part of the neighbours' states, so its weight at the Fermi level can be too high.", "These states are calculated without spin–orbit coupling, which would split Ba 5p."], "structure": {"cell": {"a": 13.403, "b": 7.626, "c": 10.819, "beta": 114.83}, "sites": [["Ba", "8f", 0.1699, 0.0839, 0.2495], ["Ni", "4c", 0.25, 0.25, 0], ["Ni", "8f", 0.0821, 0.2508, 0.5007], ["Al", "4e", 0, 0.3773, 0.25], ["Al", "8f", 0.0623, 0.0883, 0.9325], ["Al", "8f", 0.0918, 0.4157, 0.0307], ["Al", "8f", 0.0985, 0.3216, 0.7453], ["Al", "8f", 0.2222, 0.4225, 0.436]], "relaxed_in": "r²SCAN", "starting_structure": "a guess, made by putting other elements into a known structure and scaling its cell"}, "values": {"filled_shells": {"Ba 5p": {"electrons_per_atom": 5.9, "centre_eV": -13.02, "lower_mark_eV": -13.3, "upper_mark_eV": -9.5}, "Ni 3d": {"electrons_per_atom": 8.9, "centre_eV": -1.97, "lower_mark_eV": -3.0, "upper_mark_eV": -1.2}, "Al 3p": {"electrons_per_atom": 2.3, "centre_eV": -3.17, "lower_mark_eV": -8.4, "upper_mark_eV": -0.6}}, "states_at_the_fermi_level_per_eV_per_atom": 0.25, "mean_states_per_eV_per_atom_in_ranges_from_the_fermi_level": {"−1.5 to 0 eV": 0.6, "−0.3 to 0 eV": 0.38, "0 to 0.3 eV": 0.17, "0 to 1.5 eV": 0.3}, "shares_at_the_fermi_level_percent": {"Al 3p": 45, "Ba 5d": 26, "Ni 3d": 17, "the rest": 12}, "states_at_the_fermi_level_per_eV_per_atom_of_its_element": {"Ba 5d": 0.46, "Ni 3d": 0.2, "Al 3p": 0.18}}, "ground_state": {"method": "r²SCAN", "program": "our DFT code", "energy_above_hull_meV_per_atom": 196, "magnetic_order": "none"}, "notes_on_the_results": {"notes": ["Within 1.5 eV of the Fermi level the density of states, per eV and atom and averaged over about 0.1 eV, is highest (1.04) at the lower end of that range. Within 1.5 eV of the Fermi level it is lowest (0.12) at +0.30 eV."]}, "run_times": {"this_property": ["Our DFT code, r²SCAN single point with density of states, 2 runs (28 atoms, 6×6×6 k-mesh, 11×11×11 k-mesh for the density of states): 6.0 to 6.5 min each on 16 vCPUs (Intel Xeon).", "Of these, the runs added for the analysis of the shells (methods run: r²SCAN) used 97 vCPU-minutes.", "Of these, the runs added for the analysis of the Fermi level (methods run: r²SCAN) used 1.7 vCPU-hours.", "A calculation may also rest on runs that weren't added for it."]}}